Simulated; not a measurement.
{"property": "nucleation of a metal on a surface: a small cluster, flat against heaped", "metal": "Sb", "atoms": 3, "substrate": "Ru(0001), with a full layer of H in fcc hollows", "series": ["Sb clusters on Ru(0001), with a full layer of H in fcc hollows, by the number of atoms", "Clusters of 3 atoms on Ru(0001), with a full layer of H in fcc hollows, by the metal", "Clusters of 3 Sb atoms, by the substrate"], "slab": "The slab was cut from the bulk crystal, with 4 atomic layers. The lowest 2 are held at the bulk's places. Its cell has 80 atoms.", "method": "Plane-wave PAW DFT, with a dipole correction, a 3×3 k-mesh and 0.15 eV of Gaussian smearing, from which the energies are extrapolated to none. r²SCAN+rVV10 (cutoff 510 eV) chose the structures. RPBE (510 eV) and PBEsol (510 eV) relaxed those again wherever they give a value, with no wider search. All are on r²SCAN+rVV10's lattice. In the DFT code each final energy had a search for lower electronic states with collinear spins, which doesn't try every magnetic order. There is no spin–orbit, zero-point or thermal term, and no vibrations were calculated. The free atom is in each method's lowest state, which needn't be the real atom's.", "search": "The learned potentials PET-MAD-S v1.6.0 and PET-OMat-S v1.0.0 (with D3) and a third one relaxed 390 random, grown and altered starts, and any that split or came within 4.3 Å of its periodic image was dropped. r²SCAN+rVV10 at 450 eV on a 2×2 k-mesh shifted off Γ began to relax 12 of their low structures, and went on with 4, of which 3 had the full settings. A potential also chose some of the relaxations' steps, but every structure here ends on DFT's own forces (at most 0.06 eV/Å, or 0.08 in the other relaxed methods).", "definitions": "A cluster is heaped if an atom sits on top of others, or stands over 1.2 Å above one and clearly further from the slab, so an upright one counts. Any other is called flat, and can be tilted, puckered or even three-dimensional. Either may be a saddle. One under which a bond of the slab has parted counts apart, as reacted. Reactions, alloying and defects weren't searched for. But for their difference, the energies are of the lower of flat and heaped, and a positive binding is a gain.", "known_errors": "This method missed our own marks against measurements. In r²SCAN+rVV10, dimers' binding on metals had a median error of 47% (0.09 eV; always guessing the measured median gives 34%), too strong in 6 of 14, with the right sign in 10 of 11 changes over 0.1 eV. Lone atoms' binding, nearly all on metals, had a median error of 26% (0.53 eV; always guessing the measured median gives 15%), too strong in 21 of 26, with the right sign in 48 of 62 changes over 0.1 eV. Whether the flat cluster of six is the lower gave the observed wetting in 50 of 59 pairs, and wrongly said 'wets' in 9 and 'does not wet' in 0, while guessing that metals alone are wetted gets 50. No nitride, silica or passivated face was among these. A search of twice the effort from another seed, on 25 random pairs of this sort, ended over 0.1 eV lower for 8 of 129 structures and as much higher for 1 (by at most 1.2 eV, or 11% of that one's binding against free atoms). It found 6 forms that the first hadn't, and missed 3. With a denser mesh (and a metal one layer thicker) or a wider sheet, the binding per atom of 12 clusters of four against free atoms moved by at most 0.09 eV (2%). Heaped less flat moved by at most 0.11 eV (10% of its mean size), but for one case whose new search missed the lowest heap, by 2.0 eV.", "doubts": ["Some of these results are doubtful; see the notes after them."], "energies_eV": {"heaped less flat, for the whole cluster (positive if flat is lower)": {"r²SCAN+rVV10": 1.98, "RPBE": 1.55, "PBEsol": 2.01}, "binding per atom, against lone adatoms": {"r²SCAN+rVV10": -0.07, "RPBE": -0.07, "PBEsol": -0.04}, "binding of the last atom, against a lone adatom": {"r²SCAN+rVV10": -0.16, "RPBE": -0.14, "PBEsol": -0.11}, "binding per atom, against free atoms": {"r²SCAN+rVV10": 3.3, "RPBE": 2.53, "PBEsol": 3.67}}, "agreement_on_the_sign": {"heaped less flat, for the whole cluster (positive if flat is lower)": "all 3 methods agree", "binding per atom, against lone adatoms": "too close to tell, as a value is within 0.04 eV of zero"}, "structures_in_r²SCAN+rVV10": {"surface_cell_ang": [[10.79, 0.0], [-5.39, 9.34]], "flat": {"shape": "planar", "raised_atoms": 0, "distances_between_neighbours_ang": [3.16, 3.16, 3.16], "each_atom's_nearest_in_the_slab_ang": ["Ru 2.62, Ru 2.69, Ru 2.69, H 2.83, H 2.83", "Ru 2.62, Ru 2.69, Ru 2.69, H 2.83, H 2.83", "Ru 2.62, Ru 2.68, Ru 2.68, H 2.83, H 2.83"], "heights_over_the_clean_slab's_highest_atom_but_H_ang": [2.31, 2.31, 2.31], "largest_move_of_a_slab_atom_but_H_ang": 0.26, "bader_charge_e": 0.92, "atoms'_Hirshfeld_moments_muB": [0.0, 0.0, 0.0], "moment_of_the_cell_muB": 0.0, "work_function_eV": 4.45, "binding_within_the_cluster_lifted_off_and_frozen_eV": 3.92, "binding_of_that_frozen_cluster_to_the_slab_eV": 5.98, "distance_to_its_periodic_image_ang": 7.6, "atoms_from_its_middle_ang": ["Sb 1.58 0.91 0.00", "Sb 0.00 -1.82 0.00", "Sb -1.58 0.91 0.00"], "nearest_slab_atoms_ang": ["Ru 0.00 -3.16 -2.25", "Ru 2.73 1.58 -2.25", "Ru -2.73 1.58 -2.25", "Ru -1.39 -0.80 -2.06", "Ru 0.00 1.61 -2.06", "Ru 1.39 -0.80 -2.06", "H 1.33 -3.97 -1.28", "H 4.10 0.83 -1.28", "H 2.77 3.14 -1.28", "H -1.34 -3.97 -1.28", "H -2.77 3.14 -1.28", "H -4.11 0.83 -1.28", "H 2.76 -1.59 -1.23", "H 0.00 3.18 -1.23", "H -2.76 -1.59 -1.23", "H 0.00 -1.52 -3.15", "H 1.32 0.76 -3.15", "H -1.32 0.76 -3.15"]}, "heaped": {"shape": "planar", "raised_atoms": 1, "distances_between_neighbours_ang": [2.76, 2.76, 3.16], "each_atom's_nearest_in_the_slab_ang": ["Ru 2.63, Ru 2.66, Ru 2.72, H 2.83, H 2.86, H 2.97", "Ru 2.63, Ru 2.66, Ru 2.72, H 2.83, H 2.86, H 2.97", "H 4.09"], "heights_over_the_clean_slab's_highest_atom_but_H_ang": [2.26, 2.26, 4.51], "largest_move_of_a_slab_atom_but_H_ang": 0.22, "bader_charge_e": 0.5, "atoms'_Hirshfeld_moments_muB": [0.0, 0.0, 0.0], "moment_of_the_cell_muB": 0.0, "work_function_eV": 4.52, "binding_within_the_cluster_lifted_off_and_frozen_eV": 4.95, "binding_of_that_frozen_cluster_to_the_slab_eV": 2.96, "distance_to_its_periodic_image_ang": 7.6, "atoms_from_its_middle_ang": ["Sb -0.85 -1.34 -0.75", "Sb 0.73 1.40 -0.75", "Sb 0.11 -0.06 1.50"], "nearest_slab_atoms_ang": ["Ru 2.06 1.98 -2.95", "Ru -0.68 -2.77 -2.95", "Ru -0.71 1.99 -2.90", "Ru -2.08 -0.38 -2.90", "Ru 0.68 -0.39 -2.80", "H 2.07 3.57 -1.99", "H -2.06 -3.58 -1.99", "H -0.73 3.54 -1.96", "H -3.43 -1.14 -1.96", "H 3.42 1.20 -1.98", "H 0.67 -3.56 -1.98", "H -2.07 1.20 -1.94", "H 2.03 -1.17 -1.93", "H 0.65 1.15 -3.89", "H -0.67 -1.13 -3.89"]}}, "lone_adatom": {"binding_against_the_free_atom_eV": {"r²SCAN+rVV10": 3.37, "RPBE": 2.6, "PBEsol": 3.71}, "in_r²SCAN+rVV10": {"each_atom's_nearest_in_the_slab_ang": ["Ru 2.63, Ru 2.63, Ru 2.63, H 2.94, H 2.94, H 2.94"], "heights_over_the_clean_slab's_highest_atom_but_H_ang": [2.2], "largest_move_of_a_slab_atom_but_H_ang": 0.1, "bader_charge_e": 0.38, "atoms'_Hirshfeld_moments_muB": [0.0], "moment_of_the_cell_muB": 0.0, "work_function_eV": 4.8}}, "free_atom's_unpaired_electrons": {"r²SCAN+rVV10": 3.0, "RPBE": 3.0, "PBEsol": 3.0}, "clean_slab_in_r²SCAN+rVV10": {"work_function_eV": 5.06}, "other_runs": "Those of the lone adatom, the clean slab and the other references are in this pair's record of two atoms, and each smaller cluster's in its own.", "notes_on_the_results": {"doubts": ["The lone adatom has pushed an H beneath the metal's top layer. So a binding against lone adatoms counts that gain for every one of them, and doesn't say how atoms bind when they meet on the intact surface."]}, "run_times": ["relaxations with a learned potential, and not DFT, 4 runs (83 atoms): 1 to 14 s each on one shared H100.", "search for a cluster's structures on the learned potential PET-MAD-S v1.6.0 (83 atoms): 507 s on 8 vCPUs (AMD EPYC).", "search for a cluster's structures on the learned potential PET-OMat-S v1.0.0 (83 atoms): 251 s on 8 vCPUs (Intel Xeon).", "r²SCAN+rVV10 points of a first look at a cluster, in the DFT code, 3 runs (83 atoms): 10 to 14 s each on one H100.", "r²SCAN+rVV10 points of a first look at a cluster (first steps chosen on PET-MAD-S v1.6.0, corrected to them), in the DFT code, 5 runs (83 atoms): 18 to 22 s each on one H100.", "r²SCAN+rVV10 points of a first look at a cluster (first steps chosen on PET-OMat-S v1.0.0, corrected to them), in the DFT code, 4 runs (83 atoms): 17 to 23 s each on one H100.", "r²SCAN+rVV10 points that relax a cluster (first steps chosen on PET-MAD-S v1.6.0, corrected to them), in the DFT code (83 atoms): 15 s on one H100.", "r²SCAN+rVV10 points that relax a cluster, with the search for lower states (first steps chosen on PET-MAD-S v1.6.0, corrected to them), in the DFT code, 3 runs (83 atoms): 45 to 46 s each on one H100.", "RPBE points that relax a cluster, with the search for lower states (first steps chosen on PET-MAD-S v1.6.0, corrected to them), in the DFT code, 2 runs (83 atoms): 33 to 34 s each on one H100.", "PBEsol points that relax a cluster, with the search for lower states (first steps chosen on PET-MAD-S v1.6.0, corrected to them), in the DFT code, 2 runs (83 atoms): 30 to 46 s each on one H100.", "r²SCAN+rVV10 single points of a cluster lifted off its slab, with the search for lower states, in the DFT code, 2 runs (3 atoms): 10 to 11 s each on one H100."]}